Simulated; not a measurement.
{"series": "Adsorption of light diatomic gases on bare monoclinic HfO₂(-111)", "what_changes": "the molecule", "about": "These values are gathered from the members' own records, and the series may have further members that aren't given here. A pair of members is compared in the methods that have both. The methods disagree on it if two put it in opposite orders, each by more than any stated margin, and it's otherwise too close to tell if one is within that margin. Signs are counted likewise. A percentage is null where the mean size is within the margin. Agreement between methods doesn't show that they're right.", "quantities": [{"quantity": "adsorption energy, in eV", "methods_and_checks": ["Plane-wave PAW DFT, with one adsorbate in a periodic slab's cell. A learned potential proposed the poses, r²SCAN+rVV10 relaxed the best, and the other functionals took its lowest structure, which they relaxed again on metals and left as it was elsewhere, so another form may be lower in them. Each value is for the lowest structure found in which the adsorbate stays whole, counted from the clean slab and the free adsorbate, and is negative for binding. A member that reacted in every start, or in effect in its lowest structure, is missing. Reactions weren't searched for and no barrier was calculated, so a member with no remark on a lower product may be only metastable too. Members can also differ in their cell, as each one's coverage shows, and unlike surfaces in their slab's thickness and in how fully they're ended."], "members": [{"member": "H2", "note": "0.8 per nm²; H partly bonded to the surface's Hf at 2.48 Å", "r²SCAN+rVV10": -0.21, "rev-vdW-DF2": -0.15, "RPBE-D3": -0.12, "HSE06-D3": -0.21, "ωB97M-V": -0.21}, {"member": "N2", "note": "0.8 per nm²; N bonded to the surface's Hf at 2.53 Å", "r²SCAN+rVV10": -0.4, "rev-vdW-DF2": -0.32, "RPBE-D3": -0.23, "HSE06-D3": -0.36, "ωB97M-V": -0.37}, {"member": "CO", "note": "0.8 per nm²; C bonded to the surface's Hf at 2.50 Å", "r²SCAN+rVV10": -0.62, "rev-vdW-DF2": -0.54, "RPBE-D3": -0.43, "HSE06-D3": -0.58, "ωB97M-V": -0.54}, {"member": "NO", "note": "0.8 per nm²; N bonded to the surface's Hf at 2.46 Å; its class is unchecked against measurements", "r²SCAN+rVV10": -0.58, "rev-vdW-DF2": -0.51, "RPBE-D3": -0.37, "HSE06-D3": -0.45, "ωB97M-V": -0.45}, {"member": "O2", "note": "0.8 per nm²; O bonded to the surface's Hf at 2.58 Å; its class is unchecked against measurements", "r²SCAN+rVV10": -0.3, "rev-vdW-DF2": -0.21, "RPBE-D3": -0.09, "HSE06-D3": -0.19, "ωB97M-V": -0.26}], "agreement": {"margin": 0.05, "all methods": {"on_each_member's_sign": {"agree": 5, "disagree": 0}, "on_each_pair's_order": {"agree": 8, "disagree": 0, "too_close_to_tell": 2}}, "rev-vdW-DF2 against r²SCAN+rVV10": {"on_each_member's_sign": {"agree": 5, "disagree": 0}, "on_each_pair's_order": {"agree": 9, "disagree": 0, "too_close_to_tell": 1}, "mean_difference": 0.076, "mean_absolute_difference_as_percent_of_the_mean_size": 18.0, "mean_absolute_difference_in_changes_between_members_as_percent_of_their_mean_size": 6.4}, "RPBE-D3 against r²SCAN+rVV10": {"on_each_member's_sign": {"agree": 5, "disagree": 0}, "on_each_pair's_order": {"agree": 8, "disagree": 0, "too_close_to_tell": 2}, "mean_difference": 0.174, "mean_absolute_difference_as_percent_of_the_mean_size": 41.2, "mean_absolute_difference_in_changes_between_members_as_percent_of_their_mean_size": 25.5}, "HSE06-D3 against r²SCAN+rVV10": {"on_each_member's_sign": {"agree": 5, "disagree": 0}, "on_each_pair's_order": {"agree": 8, "disagree": 0, "too_close_to_tell": 2}, "mean_difference": 0.064, "mean_absolute_difference_as_percent_of_the_mean_size": 15.2, "mean_absolute_difference_in_changes_between_members_as_percent_of_their_mean_size": 30.0}, "ωB97M-V against r²SCAN+rVV10": {"on_each_member's_sign": {"agree": 5, "disagree": 0}, "on_each_pair's_order": {"agree": 8, "disagree": 0, "too_close_to_tell": 2}, "mean_difference": 0.056, "mean_absolute_difference_as_percent_of_the_mean_size": 13.3, "mean_absolute_difference_in_changes_between_members_as_percent_of_their_mean_size": 28.2}}}]}